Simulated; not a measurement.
{"series": "Adsorption of CO on β-Si₃N₄(0001)", "what_changes": "how the surface is ended", "about": "These values are gathered from the members' own records, and the series may have further members that aren't given here. A pair of members is compared in the methods that have both. The methods disagree on it if two put it in opposite orders, each by more than any stated margin, and it's otherwise too close to tell if one is within that margin. Signs are counted likewise. A percentage is null where the mean size is within the margin. Agreement between methods doesn't show that they're right.", "quantities": [{"quantity": "adsorption energy, in eV", "methods_and_checks": ["Plane-wave PAW DFT, with one adsorbate in a periodic slab's cell. A learned potential proposed the poses, r²SCAN+rVV10 relaxed the best, and the other functionals took its lowest structure, which they relaxed again on metals and left as it was elsewhere, so another form may be lower in them. Each value is for the lowest structure found in which the adsorbate stays whole, counted from the clean slab and the free adsorbate, and is negative for binding. A member that reacted in every start, or in effect in its lowest structure, is missing. Reactions weren't searched for and no barrier was calculated, so a member with no remark on a lower product may be only metastable too. Members can also differ in their cell, as each one's coverage shows, and unlike surfaces in their slab's thickness and in how fully they're ended."], "members": [{"member": "bare β-Si₃N₄(0001)", "note": "0.7 per nm²; C bonded to the surface's N at 1.33 Å; counted from a metastable form of the clean slab; its class is unchecked against measurements", "r²SCAN+rVV10": -2.0, "rev-vdW-DF2": -1.91, "RPBE-D3": -1.56, "HSE06-D3": -1.98, "ωB97M-V": -1.63}, {"member": "β-Si₃N₄(0001) with 6.0 Cl and 6.0 NH per nm²", "note": "0.7 per nm²; no bond to the surface; its class is unchecked against measurements", "r²SCAN+rVV10": -0.09, "rev-vdW-DF2": -0.09, "RPBE-D3": -0.11, "HSE06-D3": -0.12, "ωB97M-V": -0.1}, {"member": "β-Si₃N₄(0001) with 6.0 F and 6.0 NH per nm²", "note": "0.7 per nm²; no bond to the surface; its class is unchecked against measurements", "r²SCAN+rVV10": -0.18, "rev-vdW-DF2": -0.17, "RPBE-D3": -0.19, "HSE06-D3": -0.21, "ωB97M-V": -0.19}, {"member": "β-Si₃N₄(0001) with 6.0 Si–H and 6.0 NH per nm²", "note": "0.7 per nm²; no bond to the surface; its class is unchecked against measurements", "r²SCAN+rVV10": -0.14, "rev-vdW-DF2": -0.13, "RPBE-D3": -0.17, "HSE06-D3": -0.18, "ωB97M-V": -0.15}, {"member": "β-Si₃N₄(0001) with 6.0 NH₂ and 6.0 NH per nm²", "note": "0.7 per nm²; no bond to the surface; the search also met a lower product of a reaction, at -0.26 eV in r²SCAN+rVV10; its class is unchecked against measurements", "r²SCAN+rVV10": -0.17, "rev-vdW-DF2": -0.14, "RPBE-D3": -0.17, "HSE06-D3": -0.18, "ωB97M-V": -0.16}, {"member": "β-Si₃N₄(0001) with 6.0 OH and 6.0 NH per nm²", "note": "0.7 per nm²; no bond to the surface; counted from a metastable form of the clean slab; its class is unchecked against measurements", "r²SCAN+rVV10": -0.19, "rev-vdW-DF2": -0.16, "RPBE-D3": -0.17, "HSE06-D3": -0.2, "ωB97M-V": -0.19}], "agreement": {"margin": 0.05, "all methods": {"on_each_member's_sign": {"agree": 6, "disagree": 0}, "on_each_pair's_order": {"agree": 7, "disagree": 0, "too_close_to_tell": 8}}, "rev-vdW-DF2 against r²SCAN+rVV10": {"on_each_member's_sign": {"agree": 6, "disagree": 0}, "on_each_pair's_order": {"agree": 7, "disagree": 0, "too_close_to_tell": 8}, "mean_difference": 0.0283, "mean_absolute_difference_as_percent_of_the_mean_size": 6.1, "mean_absolute_difference_in_changes_between_members_as_percent_of_their_mean_size": 5.5}, "RPBE-D3 against r²SCAN+rVV10": {"on_each_member's_sign": {"agree": 6, "disagree": 0}, "on_each_pair's_order": {"agree": 8, "disagree": 0, "too_close_to_tell": 7}, "mean_difference": 0.0667, "mean_absolute_difference_as_percent_of_the_mean_size": 18.8, "mean_absolute_difference_in_changes_between_members_as_percent_of_their_mean_size": 25.5}, "HSE06-D3 against r²SCAN+rVV10": {"on_each_member's_sign": {"agree": 6, "disagree": 0}, "on_each_pair's_order": {"agree": 8, "disagree": 0, "too_close_to_tell": 7}, "mean_difference": -0.0167, "mean_absolute_difference_as_percent_of_the_mean_size": 5.1, "mean_absolute_difference_in_changes_between_members_as_percent_of_their_mean_size": 3.9}, "ωB97M-V against r²SCAN+rVV10": {"on_each_member's_sign": {"agree": 6, "disagree": 0}, "on_each_pair's_order": {"agree": 8, "disagree": 0, "too_close_to_tell": 7}, "mean_difference": 0.0583, "mean_absolute_difference_as_percent_of_the_mean_size": 14.8, "mean_absolute_difference_in_changes_between_members_as_percent_of_their_mean_size": 20.3}}}]}